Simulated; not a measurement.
{"material": "ZnO with Li on 25% of the cation sites and Y on 25% of the cation sites, stress-free", "wanted": "its permittivity, stiffness and piezoelectric constants", "series": ["ZnO with 12 Li on cation sites and 12 X on cation sites, in a cell of 48 formula units, stress-free: the element X changes", "ZnO with n Li on cation sites and n Y on cation sites, in a cell of 48 formula units, stress-free: the number n changes"], "method": "Plane-wave PAW DFT, at 0 K, in a neutral periodic cell of 48 formula units, Zn24Li12Y12O48, with a smooth cutoff centred at 570 eV. Structures were searched with the learned potential PET-MAD, and relaxed on the forces of r²SCAN+rVV10. The cations are in one fixed quasi-random arrangement. The cell's a and c are relaxed, and it keeps its hexagonal shape.", "phases": {"wurtzite": {"not_found": "It had 1 of its 24 columns turn over. It ended with a mean buckling of 0.46 Å, 1 column flat, and its atoms 0.30 Å rms sideways from their sites."}}, "run_times": ["one phase's search with PET-MAD, and its r²SCAN+rVV10 relaxations, 2 runs (96 atoms): 313 to 647 s each on 8 vCPUs (Intel Xeon)."]}